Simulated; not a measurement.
{"material": "P-6m2 TaN(11-20) on R-3c AlF₃(01-12)", "family": "metals on semiconductors and insulators", "design": {"substrate": "AlF3", "film": "TaN P-6m2", "fit": 1}, "method": "One abrupt interface between two stoichiometric slabs in vacuum, at 0 K, with the film strained to the substrate. Indices are on the axes of each space group's standard setting. Each crystal was relaxed beforehand in r²SCAN+rVV10 in VASP. The learned potential PET-MAD ranked its faces and endings, and with D3 chose the arrangement, and but for magnetic metals and some other magnets set the film's thinning and inner displacements and each slab's far face, which DFT holds as they are. r²SCAN+rVV10 in our DFT code (PAW, 480 eV, dipole correction) relaxed up to 6 Å on each side of the interface, and the same atoms of each slab alone, for up to three pairs of endings. The values are those of the pair with the highest work of separation less the cost of its two cuts, which is the potential's less what the bare slabs gain in DFT. Band edges are those of the unstrained bulk crystals in HSE06, plus any spin–orbit shift from r²SCAN in VASP, lined up by the atoms' potentials in each slab's middle, and followed to the interface along any field there.", "check_against_measurements": {"summary": "The barriers were compared with published measurements on 249 pairs, whatever face was measured and with a pair's two barriers related by its measured gap, and were 0.45 eV off for electrons and 0.53 for holes (root mean square), with the largest misses on wide gaps. Their differences between two substrates under one metal beat predicting none, though for electrons only narrowly without the gaps of over 5 eV, but those between two metals on one substrate didn't: they were 0.44 eV off against 0.38, though 70% of those measured at 0.2 eV or more had the right sign. The works were compared with those of 62 pairs, mostly from liquid drops on ceramics or glass and then raised by 28% (the median by which the solid metals' calculated surface energies exceed their liquids' measured surface tensions), and were 0.76 J/m² too high on average, most of all on nitrides, SiC and diamond, and their differences were worse than predicting none (1.04 against 0.54 J/m²). The dipole is unchecked. Where two metals' barriers were calculated to differ by 0.65 eV or more, the measured difference was typically a third of that, so a ranking of metals is the calculation's, and may not hold in real contacts. The 25 electron barriers that were calculated at 0.6 eV or less, with 1.5 eV or more for holes, were 0.5 eV too low on average. About a fifth of the library was added after this comparison: most of its magnets, ordered alloys and semimetals, every crystal of over 24 atoms, and those with Pr, Nd or a noble gas. Eleven electron barriers with those metals, seven of them Cr's, were then 0.77 eV off, or 0.43 without Cr on BN, which was 2.2 eV too low. Three more were stopped unfinished.", "properties": {"electron barrier": {"bar": "missed, with an error in a change of substrate of 0.63 eV, against a bar of 0.40 and 1.31 for predicting no change", "least_change_taken_as_resolved": "0.65 eV"}, "hole barrier": {"bar": "missed, with an error in a change of substrate of 0.80 eV, against a bar of 0.40 and 1.71 for predicting no change", "least_change_taken_as_resolved": "0.8 eV"}}, "failed": {"a barrier's change between two metals on one substrate": "an error of 0.44 eV, against a bar of 0.40 and 0.38 for predicting no change", "work of separation": "an error in a change of 1.04 J/m², against a bar of 0.45 and 0.54 for predicting no change"}}, "known_limit": "Against measurements of liquid metals on crystals with a gap, this method's works of separation did worse than predicting no change. They are those of ideal, clean faces, and can be many times the measured ones, above all on diamond, SiC and nitrides. Our DFT code often warns that a k-mesh, which is shifted off Γ, lacks the crystal's symmetry. For 107 bulk crystals with that warning, the HSE06 gaps were within 0.1 eV of VASP's. Its effect on the slabs is untested.", "warnings": ["Nothing tests how far the two crystals would react in time, or whether this interface could be grown. Other faces, endings or oxygen contents can give very different values."], "caution": "Some of these results are doubtful; see the notes after them.", "substrate": {"formula": "AlF3", "space_group": "R-3c", "lattice_lengths_A": [4.795, 4.795, 12.48], "face": "(01-12)", "cells_in_the_ending": 1, "outer_planes_before_relaxing": "F, F₂ at 1.4 Å, Al₂ at 1.7 Å, F₂ at 2.1 Å (the cut goes through a plane of F₂, and leaves it partly filled, with F)", "on_the_relaxed_bare_face": "each element's outermost atom lies at a depth of 0.0 Å for F and 1.6 Å for Al", "hse06_gap_eV": 10.75, "r2scan_rvv10_gap_without_spin_orbit_coupling_eV": 9.22, "spin_orbit_coupling_included": false, "bare_ionisation_energy_eV": 13.55, "bare_electron_affinity_eV": 2.81}, "film": {"formula": "TaN", "space_group": "P-6m2", "lattice_lengths_A": [2.931, 2.931, 2.881], "face": "(11-20)", "cells_in_the_ending": 1, "outer_planes_before_relaxing": "TaN, TaN at 1.5 Å, TaN at 2.9 Å", "on_the_relaxed_bare_face": "each element's outermost atom lies at a depth of 0.0 Å for Ta and 0.1 Å for N", "note": "The lattice lengths are the unstrained crystal's, and the bare levels the strained film's.", "bare_work_function_eV": 4.66}, "fit": "5 cells of TaN(11-20) on 3 of AlF₃(01-12), with [1-100] along [01-1-1], in 71.9 Å² and 224 atoms; the film is strained by −0.1% and −1.6% in the plane and +0.6% along its normal", "values": {"electron_barrier_eV": 3.33, "hole_barrier_eV": 7.41, "work_of_separation_J_per_m2": 1.07, "shortest_distance_across_A": 2.12, "interface_dipole_eV": -1.48}, "standard_errors": {}, "definitions": {"electron_barrier_eV": "The substrate's conduction edge less the Fermi level.", "hole_barrier_eV": "The Fermi level less the substrate's valence edge.", "work_of_separation_J_per_m2": "The energy to part the interface into two relaxed slabs, with the film still strained.", "shortest_distance_across_A": "The shortest distance between an atom of the substrate and one of the film.", "interface_dipole_eV": "How far joining raises the film's levels against the substrate's, from where a common vacuum level puts them."}, "search": ["the learned potential PET-MAD, with D3's dispersion, relaxed 32 placings, and has a work of separation of 1.22 J/m² for this one", "AlF₃ ends, before relaxing and in one cell of its face, in F, F₂ at 1.4 Å, Al₂ at 1.7 Å, F₂ at 2.1 Å (the cut goes through a plane of F₂, and leaves it partly filled, with F)", "TaN ends, before relaxing and in one cell of its face, in TaN, TaN at 1.5 Å, TaN at 2.9 Å"], "other_endings": [], "bonding": "shortest distance across 2.12 Å (Ta–F, the film's atom first); contacts within 1.17 times their covalent radii and 0.7 Å of both atoms' shortest: Ta–F 5.6 per nm² at 2.12–2.30 Å, Ta–Al 1.4 per nm² at 3.15 Å", "structure": {"cell_A": [[0.0, 4.997, 0.0], [-14.385, 0.0, 0.0], [0.0, 0.0, 46.08]], "symbols": "F F F Al Al F F F F F F Al Al F F F F F F Al Al F F F F F F Al Al F F F F F F Al Al F F F F F F Al Al F F F F F F Al Al F F F F F F Al Al F F F F F F Al Al F F F F F F Al Al F F F F F F Al Al F F F F F F Al Al F F F F F F Al Al F F F F F F Al Al F F F F F F Al Al F F F F F F Al Al F F F F F F Al Al F F F F F F Al Al F F F Ta N Ta N Ta N Ta N Ta N Ta N Ta N Ta N Ta N Ta N Ta N Ta N Ta N Ta N Ta N Ta N Ta N Ta N Ta N Ta N Ta N Ta N Ta N Ta N Ta N Ta N Ta N Ta N Ta N Ta N Ta N Ta N Ta N Ta N Ta N Ta N Ta N Ta N Ta N Ta N", "substrate_atoms": 144, "positions_from_the_learned_potential_A": [[-5.28, 1.12, 6.71], [-8.07, 2.05, 8.09], [-8.48, 4.5, 8.04], [-4.76, 0.99, 8.29], [-7.2, 3.46, 8.64], [-6.16, 4.88, 8.76], [-5.74, 2.48, 8.81], [-7.74, 3.39, 10.29], [-9.12, 0.88, 10.15], [-5.76, 4.3, 11.59], [-6.24, 1.81, 11.59], [-7.19, 3.29, 11.99], [-4.79, 0.79, 11.91], [-8.63, 2.27, 12.31], [-8.15, 4.77, 12.31], [-5.28, 0.69, 13.68], [-6.71, 3.19, 13.68], [-8.15, 1.61, 15.06], [-8.63, 4.11, 15.06], [-4.8, 0.59, 15.41], [-7.19, 3.09, 15.41], [-6.24, 4.57, 15.76], [-5.75, 2.07, 15.76], [-7.68, 2.99, 17.14], [-9.11, 0.49, 17.14], [-5.75, 3.91, 18.52], [-6.24, 1.41, 18.52], [-7.19, 2.89, 18.87], [-4.8, 0.4, 18.87], [-8.63, 1.88, 19.22], [-8.15, 4.38, 19.22], [-5.28, 0.3, 20.6], [-6.71, 2.8, 20.6], [-8.12, 1.19, 21.98], [-8.63, 3.68, 21.97], [-4.79, 0.19, 22.26], [-7.18, 2.69, 22.3], [-6.22, 4.17, 22.72], [-5.74, 1.67, 22.73], [-7.73, 2.59, 24.07], [-9.02, 0.08, 24.02], [-5.78, 3.53, 25.36], [-6.29, 0.94, 25.4], [-7.21, 2.49, 25.75], [-9.5, 4.99, 25.67], [-8.63, 1.45, 26.2], [-8.18, 3.96, 26.25], [-6.52, 2.4, 27.37], [-0.48, 1.12, 6.71], [-3.28, 2.05, 8.09], [-3.69, 4.5, 8.04], [-14.35, 0.99, 8.29], [-2.4, 3.46, 8.64], [-1.37, 4.88, 8.76], [-0.94, 2.48, 8.81], [-2.94, 3.39, 10.29], [-4.33, 0.88, 10.15], [-0.96, 4.3, 11.59], [-1.44, 1.81, 11.59], [-2.39, 3.29, 11.99], [-14.38, 0.79, 11.91], [-3.84, 2.27, 12.31], [-3.35, 4.77, 12.31], [-0.48, 0.69, 13.68], [-1.91, 3.19, 13.68], [-3.35, 1.61, 15.06], [-3.84, 4.11, 15.06], [-0.0, 0.59, 15.41], [-2.4, 3.09, 15.41], [-1.44, 4.57, 15.76], [-0.96, 2.07, 15.76], [-2.88, 2.99, 17.14], [-4.31, 0.49, 17.14], [-0.96, 3.91, 18.52], [-1.44, 1.41, 18.52], [-2.4, 2.89, 18.87], [-0.0, 0.4, 18.87], [-3.84, 1.88, 19.22], [-3.35, 4.38, 19.22], [-0.48, 0.3, 20.6], [-1.91, 2.8, 20.6], [-3.33, 1.21, 21.99], [-3.84, 3.68, 22.01], [-0.01, 0.19, 22.3], [-2.38, 2.69, 22.32], [-1.44, 4.17, 22.72], [-0.95, 1.67, 22.73], [-2.81, 2.59, 24.18], [-4.19, 0.11, 23.98], [-1.03, 3.57, 25.88], [-1.43, 1.03, 25.8], [-2.51, 2.51, 25.93], [-4.82, 4.98, 25.57], [-3.99, 1.43, 26.18], [-3.55, 3.98, 26.25], [-2.42, 2.4, 27.74], [-10.07, 1.12, 6.71], [-12.87, 2.05, 8.09], [-13.28, 4.5, 8.04], [-9.56, 0.99, 8.29], [-11.99, 3.46, 8.64], [-10.96, 4.88, 8.76], [-10.54, 2.48, 8.81], [-12.53, 3.39, 10.29], [-13.92, 0.88, 10.15], [-10.55, 4.3, 11.59], [-11.03, 1.81, 11.59], [-11.98, 3.29, 11.99], [-9.58, 0.79, 11.91], [-13.43, 2.27, 12.31], [-12.94, 4.77, 12.31], [-10.07, 0.69, 13.68], [-11.5, 3.19, 13.68], [-12.94, 1.61, 15.06], [-13.43, 4.11, 15.06], [-9.59, 0.59, 15.41], [-11.99, 3.09, 15.41], [-11.03, 4.57, 15.76], [-10.55, 2.07, 15.76], [-12.47, 2.99, 17.14], [-13.9, 0.49, 17.14], [-10.55, 3.91, 18.52], [-11.03, 1.41, 18.52], [-11.99, 2.89, 18.87], [-9.59, 0.4, 18.87], [-13.43, 1.88, 19.22], [-12.94, 4.38, 19.22], [-10.07, 0.3, 20.6], [-11.5, 2.8, 20.6], [-12.93, 1.2, 22.07], [-13.42, 3.7, 22.05], [-9.57, 0.19, 22.27], [-11.95, 2.69, 22.33], [-11.0, 4.17, 22.74], [-10.52, 1.66, 22.73], [-12.4, 2.6, 24.16], [-13.96, 0.06, 24.12], [-10.51, 3.54, 25.64], [-10.98, 0.97, 25.61], [-11.96, 2.5, 25.89], [-14.35, 4.99, 25.8], [-13.39, 1.42, 26.25], [-12.99, 3.94, 26.3], [-11.44, 2.37, 27.64], [-4.05, 4.07, 39.37], [-5.49, 2.6, 39.32], [-4.05, 1.7, 38.02], [-5.5, 0.02, 38.0], [-4.06, 4.19, 36.5], [-5.5, 2.52, 36.49], [-4.06, 1.69, 35.05], [-5.5, 0.03, 35.04], [-4.06, 4.19, 33.57], [-5.49, 2.53, 33.57], [-4.05, 1.69, 32.1], [-5.5, 0.02, 32.12], [-4.05, 4.2, 30.6], [-5.49, 2.51, 30.6], [-4.05, 1.56, 29.28], [-5.49, 0.12, 29.26], [-6.93, 4.07, 39.37], [-8.37, 2.6, 39.32], [-6.93, 1.7, 38.02], [-8.37, 0.02, 38.0], [-6.93, 4.19, 36.5], [-8.37, 2.52, 36.49], [-6.93, 1.69, 35.05], [-8.37, 0.03, 35.04], [-6.93, 4.19, 33.56], [-8.38, 2.53, 33.57], [-6.93, 1.69, 32.11], [-8.37, 0.02, 32.12], [-6.93, 4.21, 30.6], [-8.38, 2.51, 30.63], [-6.97, 1.62, 29.26], [-8.37, 0.13, 29.31], [-9.81, 4.07, 39.37], [-11.25, 2.6, 39.32], [-9.81, 1.7, 38.02], [-11.25, 0.02, 38.0], [-9.81, 4.19, 36.5], [-11.25, 2.52, 36.49], [-9.81, 1.69, 35.05], [-11.25, 0.03, 35.04], [-9.81, 4.19, 33.56], [-11.25, 2.53, 33.57], [-9.81, 1.69, 32.1], [-11.25, 0.02, 32.12], [-9.81, 4.19, 30.6], [-11.25, 2.52, 30.6], [-9.8, 1.56, 29.26], [-11.24, 0.07, 29.24], [-12.68, 4.07, 39.37], [-14.12, 2.6, 39.32], [-12.68, 1.7, 38.02], [-14.13, 0.02, 38.0], [-12.69, 4.19, 36.5], [-14.13, 2.52, 36.49], [-12.69, 1.69, 35.05], [-14.13, 0.03, 35.04], [-12.69, 4.19, 33.56], [-14.13, 2.53, 33.57], [-12.68, 1.69, 32.1], [-14.13, 0.02, 32.12], [-12.68, 4.19, 30.59], [-14.12, 2.5, 30.63], [-12.72, 1.57, 29.27], [-14.13, 0.1, 29.31], [-1.18, 4.07, 39.37], [-2.61, 2.6, 39.32], [-1.18, 1.7, 38.02], [-2.62, 0.02, 38.0], [-1.18, 4.19, 36.5], [-2.62, 2.52, 36.49], [-1.18, 1.69, 35.05], [-2.62, 0.03, 35.04], [-1.18, 4.19, 33.57], [-2.62, 2.53, 33.57], [-1.18, 1.69, 32.11], [-2.62, 0.02, 32.13], [-1.18, 4.19, 30.62], [-2.63, 2.52, 30.62], [-1.14, 1.57, 29.29], [-2.61, 0.08, 29.27]], "relaxed_positions_A": [[-5.28, 1.12, 6.71], [-8.07, 2.05, 8.09], [-8.48, 4.5, 8.04], [-4.76, 0.99, 8.29], [-7.2, 3.46, 8.64], [-6.16, 4.88, 8.76], [-5.74, 2.48, 8.81], [-7.74, 3.39, 10.29], [-9.12, 0.88, 10.15], [-5.76, 4.3, 11.59], [-6.24, 1.81, 11.59], [-7.19, 3.29, 11.99], [-4.79, 0.79, 11.91], [-8.63, 2.27, 12.31], [-8.15, 4.77, 12.31], [-5.28, 0.69, 13.68], [-6.71, 3.19, 13.68], [-8.15, 1.61, 15.06], [-8.63, 4.11, 15.06], [-4.8, 0.59, 15.41], [-7.19, 3.09, 15.41], [-6.24, 4.57, 15.76], [-5.75, 2.07, 15.76], [-7.68, 2.99, 17.14], [-9.11, 0.49, 17.14], [-5.75, 3.91, 18.52], [-6.24, 1.41, 18.52], [-7.19, 2.89, 18.87], [-4.8, 0.4, 18.87], [-8.63, 1.88, 19.22], [-8.15, 4.38, 19.22], [-5.28, 0.3, 20.6], [-6.71, 2.8, 20.6], [-8.16, 1.22, 22.08], [-8.66, 3.71, 21.96], [-4.82, 0.2, 22.32], [-7.2, 2.72, 22.32], [-6.28, 4.22, 22.61], [-5.75, 1.71, 22.68], [-7.62, 2.77, 24.04], [-9.28, -0.06, 24.12], [-5.83, 3.53, 25.67], [-6.41, 1.0, 25.36], [-7.29, 2.54, 25.77], [-9.65, 5.11, 25.92], [-8.8, 1.67, 25.81], [-8.17, 4.08, 26.22], [-7.02, 2.08, 27.49], [-0.48, 1.12, 6.71], [-3.28, 2.05, 8.09], [-3.69, 4.5, 8.04], [-14.35, 0.99, 8.29], [-2.4, 3.46, 8.64], [-1.37, 4.88, 8.76], [-0.94, 2.48, 8.81], [-2.94, 3.39, 10.29], [-4.33, 0.88, 10.15], [-0.96, 4.3, 11.59], [-1.44, 1.81, 11.59], [-2.39, 3.29, 11.99], [-14.38, 0.79, 11.91], [-3.84, 2.27, 12.31], [-3.35, 4.77, 12.31], [-0.48, 0.69, 13.68], [-1.91, 3.19, 13.68], [-3.35, 1.61, 15.06], [-3.84, 4.11, 15.06], [0.0, 0.59, 15.41], [-2.4, 3.09, 15.41], [-1.44, 4.57, 15.76], [-0.96, 2.07, 15.76], [-2.88, 2.99, 17.14], [-4.31, 0.49, 17.14], [-0.96, 3.91, 18.52], [-1.44, 1.41, 18.52], [-2.4, 2.89, 18.87], [0.0, 0.4, 18.87], [-3.84, 1.88, 19.22], [-3.35, 4.38, 19.22], [-0.48, 0.3, 20.6], [-1.91, 2.8, 20.6], [-3.36, 1.22, 22.04], [-3.88, 3.7, 21.95], [-0.03, 0.19, 22.37], [-2.41, 2.72, 22.32], [-1.5, 4.22, 22.61], [-0.96, 1.7, 22.69], [-2.8, 2.75, 24.06], [-4.44, -0.01, 24.05], [-1.1, 3.55, 25.91], [-1.62, 1.03, 25.46], [-2.57, 2.53, 25.82], [-4.92, 5.07, 25.79], [-4.09, 1.64, 25.8], [-3.46, 4.06, 26.15], [-2.56, 2.0, 27.55], [-10.07, 1.12, 6.71], [-12.87, 2.05, 8.09], [-13.28, 4.5, 8.04], [-9.56, 0.99, 8.29], [-11.99, 3.46, 8.64], [-10.96, 4.88, 8.76], [-10.54, 2.48, 8.81], [-12.53, 3.39, 10.29], [-13.92, 0.88, 10.15], [-10.55, 4.3, 11.59], [-11.03, 1.81, 11.59], [-11.98, 3.29, 11.99], [-9.58, 0.79, 11.91], [-13.43, 2.27, 12.31], [-12.94, 4.77, 12.31], [-10.07, 0.69, 13.68], [-11.5, 3.19, 13.68], [-12.94, 1.61, 15.06], [-13.43, 4.11, 15.06], [-9.59, 0.59, 15.41], [-11.99, 3.09, 15.41], [-11.03, 4.57, 15.76], [-10.55, 2.07, 15.76], [-12.47, 2.99, 17.14], [-13.9, 0.49, 17.14], [-10.55, 3.91, 18.52], [-11.03, 1.41, 18.52], [-11.99, 2.89, 18.87], [-9.59, 0.4, 18.87], [-13.43, 1.88, 19.22], [-12.94, 4.38, 19.22], [-10.07, 0.3, 20.6], [-11.5, 2.8, 20.6], [-12.96, 1.22, 22.13], [-13.45, 3.71, 22.0], [-9.61, 0.2, 22.36], [-11.99, 2.72, 22.35], [-11.08, 4.23, 22.6], [-10.54, 1.71, 22.69], [-12.33, 2.8, 24.12], [-14.11, -0.06, 24.14], [-10.64, 3.56, 25.98], [-11.15, 1.03, 25.42], [-12.09, 2.51, 25.87], [-14.53, 5.09, 25.93], [-13.61, 1.62, 25.82], [-13.07, 4.02, 26.31], [-11.96, 1.72, 27.59], [-4.71, 3.03, 39.07], [-6.15, 1.55, 39.02], [-4.71, 0.65, 37.72], [-6.15, -1.03, 37.7], [-4.71, 3.14, 36.21], [-6.15, 1.47, 36.19], [-4.71, 0.65, 34.75], [-6.15, -1.01, 34.74], [-4.71, 3.15, 33.26], [-6.15, 1.48, 33.26], [-4.71, 0.66, 31.78], [-6.16, -1.02, 31.8], [-4.72, 3.17, 30.27], [-6.18, 1.51, 30.26], [-4.72, 0.56, 28.9], [-6.15, -0.87, 29.01], [-7.59, 3.03, 39.07], [-9.02, 1.55, 39.02], [-7.59, 0.65, 37.72], [-9.03, -1.03, 37.7], [-7.59, 3.14, 36.21], [-9.03, 1.47, 36.19], [-7.59, 0.65, 34.75], [-9.03, -1.01, 34.74], [-7.59, 3.15, 33.27], [-9.03, 1.48, 33.27], [-7.59, 0.66, 31.79], [-9.02, -1.03, 31.81], [-7.59, 3.17, 30.33], [-9.02, 1.49, 30.29], [-7.69, 0.54, 28.84], [-9.04, -0.95, 29.06], [-10.46, 3.03, 39.07], [-11.9, 1.55, 39.02], [-10.46, 0.65, 37.72], [-11.91, -1.03, 37.7], [-10.47, 3.14, 36.21], [-11.91, 1.47, 36.19], [-10.47, 0.65, 34.75], [-11.91, -1.01, 34.74], [-10.47, 3.15, 33.27], [-11.9, 1.48, 33.27], [-10.47, 0.65, 31.8], [-11.91, -1.02, 31.81], [-10.47, 3.15, 30.31], [-11.92, 1.5, 30.32], [-10.46, 0.55, 28.89], [-11.89, -0.91, 28.99], [-13.34, 3.03, 39.07], [-14.78, 1.55, 39.02], [-13.34, 0.65, 37.72], [-14.78, -1.03, 37.7], [-13.34, 3.14, 36.21], [-14.78, 1.47, 36.19], [-13.34, 0.65, 34.75], [-14.78, -1.01, 34.74], [-13.34, 3.15, 33.27], [-14.78, 1.48, 33.27], [-13.34, 0.65, 31.8], [-14.79, -1.03, 31.81], [-13.34, 3.15, 30.31], [-14.78, 1.48, 30.3], [-13.38, 0.55, 28.89], [-14.78, -0.96, 29.06], [-1.83, 3.03, 39.07], [-3.27, 1.55, 39.02], [-1.83, 0.65, 37.72], [-3.27, -1.03, 37.7], [-1.83, 3.14, 36.21], [-3.28, 1.47, 36.19], [-1.84, 0.65, 34.75], [-3.28, -1.01, 34.74], [-1.84, 3.15, 33.27], [-3.28, 1.48, 33.26], [-1.84, 0.66, 31.79], [-3.27, -1.01, 31.8], [-1.84, 3.17, 30.33], [-3.26, 1.52, 30.28], [-1.74, 0.55, 28.87], [-3.27, -0.85, 29.0]], "largest_force_eV_per_A": 0.094}, "notes_on_the_results": {"warnings": ["AlF₃'s bare levels, and so the dipole, are those of its partly filled plane, and may be far from a real surface's. So may the line-up, where the crystals hardly bond."]}, "run_times": ["structure search with the learned potential PET-MAD and D3 (224 atoms): 652 s on 16 vCPUs (Intel Xeon).", "r²SCAN+rVV10 potentials and edges of a bulk crystal in our DFT code (8 atoms): 9 s on 16 vCPUs (AMD EPYC).", "HSE06 band edges of a bulk crystal in our DFT code (8 atoms): 10 s on 16 vCPUs (Intel Xeon).", "r²SCAN+rVV10 relaxation of a slab in our DFT code, 4 runs (80 to 224 atoms): 49 to 2,066 s each on 16 vCPUs (AMD EPYC).", "r²SCAN+rVV10 single point of a slab in our DFT code, 3 runs (80 to 224 atoms): 54 to 250 s each on 16 vCPUs (AMD EPYC, Intel Xeon)."]}